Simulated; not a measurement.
{"title": "A molecule breaks one of a surface atom's bonds (the etchant: HCl; the proton's relay: none; the surface: β-Si₃N₄(0001) with 6.0 NH₂ and 6.0 NH per nm²; the site: 1; the bond: to *N (a back bond); the atom's end groups: Cl₃; the atom's bonds to the solid: 1; the earlier steps: 2 × HCl)", "sort": "a molecule breaks one of a surface atom's bonds", "series": [{"series": "A molecule breaks one of a surface atom's bonds (the proton's relay: none; the surface: β-Si₃N₄(0001) with 6.0 NH₂ and 6.0 NH per nm²; the site: 1; the bond: to *N (a back bond); the atom's end groups: Cl₃; the atom's bonds to the solid: 1; the earlier steps: 2 × HCl)", "what_changes": "the etchant", "here": "HCl"}, {"series": "A molecule breaks one of a surface atom's bonds (the etchant: HCl; the surface: β-Si₃N₄(0001) with 6.0 NH₂ and 6.0 NH per nm²; the site: 1; the bond: to *N (a back bond); the atom's end groups: Cl₃; the atom's bonds to the solid: 1; the earlier steps: 2 × HCl)", "what_changes": "the proton's relay", "here": "none"}, {"series": "A molecule breaks one of a surface atom's bonds (the etchant: HCl; the proton's relay: none; the atom's end groups: Cl₃; the atom's bonds to the solid: 1; the earlier steps: 2 × HCl; the kind of bond: one to the solid)", "what_changes": "the surface and its site", "here": "β-Si₃N₄(0001) with 6.0 NH₂ and 6.0 NH per nm²; site 1; (*N)SiCl₃; bond to *N (a back bond)"}, {"series": "A molecule breaks one of a surface atom's bonds (the etchant: HCl; the proton's relay: none; the surface: β-Si₃N₄(0001) with 6.0 NH₂ and 6.0 NH per nm²; the site: 1; the atom's end groups at first: Cl; the kind of bond: one to the solid; the earlier steps' gas: HCl)", "what_changes": "the number of earlier steps on that atom, and where an atom has unlike bonds the one that breaks", "here": "2, (*N)SiCl₃, bond to *N (a back bond)"}, {"series": "A molecule breaks one of a surface atom's bonds (the etchant: HX; the proton's relay: none; the surface: β-Si₃N₄(0001) with 6.0 NH₂ and 6.0 NH per nm²; the site: 1; the bond: to *N (a back bond); the atom's end groups: X₃; the atom's bonds to the solid: 1; the earlier steps: 2 × HX)", "what_changes": "the halogen X", "here": "Cl"}], "method": "The structures were to be converged with r²SCAN+rVV10 on a slab, in VASP 6.6.1, after any search for them with a learned potential.", "no_result": "The potential found no product of an earlier step that holds together. ", "run_times": ["r²SCAN+rVV10 relaxation in VASP, with the learned potential PET-MAD choosing the steps (157 atoms): 665 s on 16 vCPUs (AMD EPYC).", "r²SCAN+rVV10 single point in VASP, after a rough start in RPBE (157 atoms): 310 s on 32 vCPUs (AMD EPYC).", "search for the lowest product with the learned potential PET-MAD and D3(BJ), 2 runs (159 atoms): 622 to 628 s each on 16 vCPUs (AMD EPYC)."]}